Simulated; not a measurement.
{"formula": "Y3PtZn3", "space_group": "Imm2", "property": "magnetic ground state among collinear orders", "method": {"name": "r²SCAN", "program": "dft", "known_error": "On metals with no moment on V to Ni or in an f shell in our tests, it told rightly whether a magnet has a net moment or is an antiferromagnet in 4 of 7, gave moments to 7 of 18 that have no magnetic order, and made weak magnets' moments several times too large. Its competing phases and elements may have used any of our builds. Put on one zero, their energies agreed within 0.13 meV per atom in nine of ten, but about one magnetic run in fifty ended in another state."}, "notes": ["The moments are spins alone, and a site's is that within a sphere whose radius is about 0.4 of its atom's shortest bond.", "A label such as Y1 counts that element's sites, in the structure's order.", "The values with spin–orbit coupling rest on a further run, with no atom moved and the spins started along c. All the others leave it out.", "The polarisation is averaged over about 0.1 eV."], "caution": "Some of these results are doubtful; see the notes after them.", "values": {"magnetic_order": "ferromagnetic", "kind_of_order_is_decided_in_this_method": false, "net_moment_μB_per_formula_unit": 0.45, "magnetisation_T": 0.034, "site_moments_μB": {"Y1": 0.07, "Y2": 0.09}, "spin_polarisation_at_fermi_level_percent": 4, "with_spin_orbit": {"net_spin_moment_μB_per_formula_unit": 0.38}, "without_it_on_the_same_k_points": {"net_spin_moment_μB_per_formula_unit": 0.36}, "list_of_orders": [{"order": "parallel spins", "energy_meV_per_magnetic_atom": 0}, {"order": "no moments", "energy_meV_per_magnetic_atom": 4.5}]}, "structure": {"cell": {"a": 3.754, "b": 4.362, "c": 18.868}, "sites": [["Y", "2a", 0, 0, 0], ["Y", "2a", 0, 0, 0.3743], ["Y", "2b", 0, 0.5, 0.176], ["Pt", "2b", 0, 0.5, 0.6167], ["Zn", "2a", 0, 0, 0.5409], ["Zn", "2a", 0, 0, 0.8226], ["Zn", "2b", 0, 0.5, 0.7508]], "relaxed_in": "r²SCAN", "starting_structure": "a guess, made by putting other elements into a known structure and scaling its cell"}, "ground_state": {"method": "r²SCAN", "program": "dft", "energy_above_hull_meV_per_atom": 63}, "notes_on_the_results": {"notes": ["By their coarse meshes of k-points, the list's energies can be several meV off.", "The magnetic order is undecided, since a rougher run with opposed spins, which are slight within the atomic spheres, ended near or below parallel spins and wasn't followed up. The values are for the lowest of the other states. DFT often gives a metal weak moments that the real one lacks, so this one's may not be real.", "No state is clearly lower than this one, of those found from seven collinear starts. The list's distances and energies, per magnetic atom, are from rougher runs with fewer k-points, on the structure relaxed from parallel spins. With the two compared states relaxed and with the full k-points, the best other state lies 5.1 meV per magnetic atom higher. One rougher run, whose opposed spins are slight within the atomic spheres, ended 0.9 meV per magnetic atom below parallel spins, and isn't counted among the other states. So parallel spins may lead by less or not at all. The atoms that count as magnetic here are 2/3 of the Y."]}}